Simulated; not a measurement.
{"property": "segregation of a dopant, solute or vacancy to a planar fault", "host": "Ti", "host_structure": "hcp", "fault": "top of the slip by 1/3[-1 2 -1 0] on (1 0 -1 0)", "guest": "Cd on a site of Ti", "series": ["Guests on sites of Ti at the top of the slip by 1/3[-1 2 -1 0] on (1 0 -1 0) in hcp Ti"], "definition": "A negative one means that the fault binds the guest. The crystal has slipped by 0.35 of the vector, where its energy is highest, so a negative one lowers the barrier to slip.", "method": "r²SCAN, with plane waves and PAW, in a fixed periodic cell of 144 sites, in which the faults lie 23 Å apart and the guest 11.0 Å from its images. The learned potential PET-MAD, which knows no charge, relaxed 15 starts, with the guest or its neighbours pushed off each site. r²SCAN relaxed every atom, from each ideal site, keeping each start's symmetry, with each atomic plane's centre held sideways. The plane waves faded out smoothly about a cutoff of 390 eV, with Gaussian smearing of 0.2 eV, and energies are taken to zero width. It was relaxed on 3×3×1 k-points, and its energy is on 6×6×2. The DFT code's search for lower electronic states ran on each final structure, on the coarser mesh, and included magnetic ones. PBEsol and RPBE repeated the main sites as single points on r²SCAN's structures, at 330 and 330 eV. The structures were scaled by 0.989 for PBEsol and 1.011 for RPBE, which brings the pure host to that functional's own volume. There is no spin–orbit coupling, and no vibration or temperature. Neighbours are listed out to 3.51 Å, or to 1.22 times the nearest one's distance if that is more.", "known_errors": "These segregation energies haven't been checked against measurements. Wider or longer cells, or denser k-meshes, moved the energies of ten substitutional solutes in nonmagnetic elemental metals by 0.005 eV (5%) on average, and at most by 0.02. Larger cells weren't tried in compounds. A search with three times the starts and no symmetry changed one of 13 cases drawn at random, none of them an interstitial, by over 0.01 eV. That was Ni in TiN, by 0.06, which can leave its site in several directions. A metal's expansion is an estimate, corrected by the finer mesh's stress and a guessed stiffness, and can differ by 0.05 Å from its relaxed structure's.", "doubts": ["Some of these results are doubtful; see the notes after them."], "segregation_energy_on_the_site_nearest_the_fault's_middle_eV": {"PBEsol": -0.058, "RPBE": -0.11}, "lowest_site_near_the_fault": {"height_ang": -1.85, "segregation_energy_eV": {"RPBE": -0.196}}, "clean_fault_r2SCAN": {"energy_mJ_per_m2": 294, "expansion_along_the_normal_ang": 0.18, "volume_for_each_site_ang3": 17.45}, "perfect_crystal_r2SCAN": {"space_group": "P6_3/mmc (194)", "unstrained_cell_to_which_the_indices_refer": {"a_ang": 2.936, "b_ang": 2.936, "c_ang": 4.639, "alpha": 90.0, "beta": 90.0, "gamma": 120.0}, "bulk_modulus_at_fixed_shape_and_sites_GPa": 117}, "structures_r2SCAN": {"about": "The atoms are those nearest the guest, in Å from it, with z along the fault's normal.", "cell_ang": [[5.872, -9.278, 0.0], [5.872, 9.278, 0.0], [0.44, 0.0, 23.067]], "at_a_height_of_-0.81_ang": ["Cd 0.000 0.000 0.000", "Ti 0.535 0.000 2.719", "Ti -1.410 2.363 -1.118", "Ti -1.410 -2.363 -1.118", "Ti -2.979 0.000 -0.041", "Ti 1.530 2.329 -1.086", "Ti 1.530 -2.329 -1.086", "Ti -1.394 0.000 -2.697", "Ti -0.993 2.407 1.605", "Ti -0.993 -2.407 1.605", "Ti 1.507 0.000 -2.675", "Ti 3.100 0.000 0.104", "Ti 1.987 2.332 1.639", "Ti 1.987 -2.333 1.639", "Ti -2.421 0.000 2.630", "Ti 0.050 2.348 -3.579", "Ti 0.050 -2.348 -3.579", "Ti 3.431 0.000 2.719", "Ti 0.038 4.608 -0.085", "Ti 0.038 -4.608 -0.085", "Ti -3.889 -2.303 1.617", "Ti -3.889 2.303 1.617", "Ti 0.499 2.323 4.190", "Ti 0.499 -2.323 4.190", "Ti -4.352 -2.322 -1.052", "Ti -4.352 2.322 -1.052", "Ti -4.348 0.000 -2.643", "Ti -2.871 -2.316 -3.572", "Ti -2.871 2.316 -3.572", "Ti 4.423 0.000 -2.656"], "at_the_reference": ["Cd 0.000 0.000 0.000", "Ti 0.002 -2.347 -1.708", "Ti 0.002 2.347 -1.708", "Ti -1.487 -2.348 0.879", "Ti -1.487 2.348 0.879", "Ti 1.489 -2.348 0.878", "Ti 1.489 2.348 0.878", "Ti 1.442 0.000 2.577", "Ti -1.440 0.000 2.577", "Ti -2.952 0.000 -0.041", "Ti 2.954 0.000 -0.042", "Ti -1.505 0.000 -2.546", "Ti 1.508 0.000 -2.546", "Ti -2.949 -2.347 -1.700", "Ti -2.949 2.347 -1.700", "Ti 2.951 -2.348 -1.700", "Ti 2.951 2.348 -1.700", "Ti 0.001 -2.356 3.433", "Ti 0.001 2.356 3.433", "Ti 0.002 4.580 -0.009", "Ti 0.002 -4.580 -0.009", "Ti -1.473 -2.321 -4.224", "Ti -1.473 2.321 -4.224", "Ti 1.476 -2.321 -4.224", "Ti 1.476 2.321 -4.224", "Ti -4.381 0.000 2.522", "Ti 4.384 0.000 2.522", "Ti 4.412 -2.324 0.845", "Ti 4.412 2.324 0.845", "Ti -2.924 -2.322 3.413"]}, "notes_on_the_results": {"doubts": ["r²SCAN gave the host's atoms moments of up to 0.6 μB, though it isn't a magnet, and magnetised the fault even without a guest. It tends to overstate metals' magnetism."]}, "run_times": ["r²SCAN relaxation of the perfect crystal, in the DFT code (2 atoms): 17 s on 8 vCPUs (AMD EPYC).", "r²SCAN single points of the perfect crystal, in the DFT code (18 atoms): 259 s on 8 vCPUs (AMD EPYC).", "r²SCAN relaxations and single points along a slip, in the DFT code, 2 runs (18 atoms): 1,032 to 3,156 s each on 16 vCPUs (AMD EPYC).", "a search of a guest's sites and forms on the learned potential PET-MAD (144 atoms): 29 s on 16 vCPUs (AMD EPYC).", "r²SCAN runs of the wide cell without a guest, in the DFT code, 2 runs (144 atoms): 158 to 595 s each on 16 vCPUs (AMD EPYC, AMD EPYC 9755).", "r²SCAN relaxation and single point of a guest at one site, in the DFT code, 5 runs (144 atoms): 5,011 to 8,603 s each on 32 vCPUs (AMD EPYC, AMD EPYC 9755, Intel Xeon).", "PBEsol search for the perfect crystal's volume, in the DFT code (2 atoms): 5 s on 8 vCPUs (AMD EPYC).", "PBEsol single points on r²SCAN's structures, in the DFT code, 3 runs (144 atoms): 1,391 to 2,056 s each on 16 vCPUs (AMD EPYC 9755, Intel Xeon).", "RPBE search for the perfect crystal's volume, in the DFT code (2 atoms): 7 s on 8 vCPUs (AMD EPYC).", "RPBE single points on r²SCAN's structures, in the DFT code, 3 runs (144 atoms): 2,021 to 3,789 s each on 16 vCPUs (Intel Xeon)."]}